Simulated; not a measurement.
{"series": "Wet etching by OH⁻ with N(CH₃)₄⁺, with 3 further water molecules: Si(OSiH₃)–OSiH₃, with OH or F on the centre", "what_changes": "the number of F groups on the centre", "about": "These values are gathered from the members' own records, and the series may have further members that aren't given here. A pair of members is compared in the methods that have both. The methods disagree on it if two put it in opposite orders, each by more than any stated margin, and it's otherwise too close to tell if one is within that margin. Signs are counted likewise. A percentage is null where the mean size is within the margin. Agreement between methods doesn't show that they're right.", "quantities": [{"quantity": "the free-energy barrier at 25 °C, in kJ/mol, as the largest rise from the separate reactants, their complex or an intermediate", "methods_and_checks": ["Each cluster is a free molecule, whose name gives the bond that breaks after a dash, or as atoms 1 and 2 of its SMILES, and one step's rate isn't a film's etch rate. The functionals' values are def2-TZVPD single points by PySCF 2.15.1, in SMD water unless another continuum is named, on B3LYP-D4's structures, which a learned potential proposed, and with B3LYP-D4's vibrations. Any CCSD(T) is Psi4 1.11's DLPNO, with MP2's correction to the basis limit and ωB97M-V's solvation. The separate reactants are the cluster alone, and the etchant with its waters, each at 1 mol/L but for water, which is pure. Every method's barrier is along the path whose top is the lowest found by ωB97M-V, though it may start from a minimum beside that path, and every method's highest free energy is on that same path, which needn't be the lowest by the other methods. These calculations missed their check against measurements. ωB97M-V's barriers are 13 kJ/mol (17%) off on average for molecules in water, and order 49 of 53 clearly different pairs rightly, but its differences are about as far off as the measured ones are large. Against films' etch rates it's 27 kJ/mol (30%) off for Si, Ge and their compounds, and 44 (54%) too low for metals' oxides. It orders only 24 of 35 clear pairs of films rightly, and wrongly makes nitride faster than silica in dilute HF, and Ge slower than Si in H₂O₂.", "Water's own path also runs in such a bath, so a barrier above water's doesn't mean that this etchant slows the step.", "The etchant's parts start together, and the cost of bringing them together from a dilute bath is left out."], "members": [{"member": "Si(OSiH₃)(OH)₂–OSiH₃", "note": "Associative. Its zero leaves out the coming together of C₄H₁₂N⁺ and OH⁻ from a dilute bath, whose free energy is +6 kJ/mol by ωB97M-V at 1 mol/L, from three waters round each.", "ωB97M-V": 57.5, "PBE0-D3(BJ)": 63.3, "r²SCAN-D4": 57.8, "LC-ωPBE-D3(BJ)": 62.4, "ωB97M-V in C-PCM": 56.6}, {"member": "Si(OSiH₃)(OH)F–OSiH₃", "note": "Associative. Its zero leaves out the coming together of C₄H₁₂N⁺ and OH⁻ from a dilute bath, whose free energy is +6 kJ/mol by ωB97M-V at 1 mol/L, from three waters round each.", "ωB97M-V": 58.9, "PBE0-D3(BJ)": 61.9, "r²SCAN-D4": 55.5, "LC-ωPBE-D3(BJ)": 62.6, "ωB97M-V in C-PCM": 52.8}, {"member": "Si(OSiH₃)F₂–OSiH₃", "note": "Associative. Its zero leaves out the coming together of C₄H₁₂N⁺ and OH⁻ from a dilute bath, whose free energy is +6 kJ/mol by ωB97M-V at 1 mol/L, from three waters round each.", "ωB97M-V": 65.6, "PBE0-D3(BJ)": 58.1, "r²SCAN-D4": 56.1, "LC-ωPBE-D3(BJ)": 67.4, "ωB97M-V in C-PCM": 62.2}], "agreement": {"margin": 4.0, "all methods": {"on_each_member's_sign": {"agree": 3, "disagree": 0}, "on_each_pair's_order": {"agree": 0, "disagree": 1, "too_close_to_tell": 2}}, "PBE0-D3(BJ) against ωB97M-V": {"on_each_member's_sign": {"agree": 3, "disagree": 0}, "on_each_pair's_order": {"agree": 0, "disagree": 1, "too_close_to_tell": 2}, "mean_difference": 0.433, "mean_absolute_difference_as_percent_of_the_mean_size": 9.0, "mean_absolute_difference_in_changes_between_members_as_percent_of_their_mean_size": 164.2}, "r²SCAN-D4 against ωB97M-V": {"on_each_member's_sign": {"agree": 3, "disagree": 0}, "on_each_pair's_order": {"agree": 0, "disagree": 0, "too_close_to_tell": 3}, "mean_difference": -4.2, "mean_absolute_difference_as_percent_of_the_mean_size": 7.3, "mean_absolute_difference_in_changes_between_members_as_percent_of_their_mean_size": 121.0}, "LC-ωPBE-D3(BJ) against ωB97M-V": {"on_each_member's_sign": {"agree": 3, "disagree": 0}, "on_each_pair's_order": {"agree": 2, "disagree": 0, "too_close_to_tell": 1}, "mean_difference": 3.47, "mean_absolute_difference_as_percent_of_the_mean_size": 5.7, "mean_absolute_difference_in_changes_between_members_as_percent_of_their_mean_size": 38.3}, "ωB97M-V in C-PCM against ωB97M-V": {"on_each_member's_sign": {"agree": 3, "disagree": 0}, "on_each_pair's_order": {"agree": 2, "disagree": 0, "too_close_to_tell": 1}, "mean_difference": -3.47, "mean_absolute_difference_as_percent_of_the_mean_size": 5.7, "mean_absolute_difference_in_changes_between_members_as_percent_of_their_mean_size": 64.2}}}, {"quantity": "the path's highest free energy above the separate reactants at 25 °C, in kJ/mol", "methods_and_checks": ["Each cluster is a free molecule, whose name gives the bond that breaks after a dash, or as atoms 1 and 2 of its SMILES, and one step's rate isn't a film's etch rate. The functionals' values are def2-TZVPD single points by PySCF 2.15.1, in SMD water unless another continuum is named, on B3LYP-D4's structures, which a learned potential proposed, and with B3LYP-D4's vibrations. Any CCSD(T) is Psi4 1.11's DLPNO, with MP2's correction to the basis limit and ωB97M-V's solvation. The separate reactants are the cluster alone, and the etchant with its waters, each at 1 mol/L but for water, which is pure. Every method's barrier is along the path whose top is the lowest found by ωB97M-V, though it may start from a minimum beside that path, and every method's highest free energy is on that same path, which needn't be the lowest by the other methods. These calculations missed their check against measurements. ωB97M-V's barriers are 13 kJ/mol (17%) off on average for molecules in water, and order 49 of 53 clearly different pairs rightly, but its differences are about as far off as the measured ones are large. Against films' etch rates it's 27 kJ/mol (30%) off for Si, Ge and their compounds, and 44 (54%) too low for metals' oxides. It orders only 24 of 35 clear pairs of films rightly, and wrongly makes nitride faster than silica in dilute HF, and Ge slower than Si in H₂O₂.", "Water's own path also runs in such a bath, so a barrier above water's doesn't mean that this etchant slows the step.", "The etchant's parts start together, and the cost of bringing them together from a dilute bath is left out."], "members": [{"member": "Si(OSiH₃)(OH)₂–OSiH₃", "ωB97M-V": 30.3, "PBE0-D3(BJ)": 35.6, "r²SCAN-D4": 28.0, "LC-ωPBE-D3(BJ)": 37.5, "ωB97M-V in C-PCM": 22.8}, {"member": "Si(OSiH₃)(OH)F–OSiH₃", "ωB97M-V": 22.5, "PBE0-D3(BJ)": 26.5, "r²SCAN-D4": 19.2, "LC-ωPBE-D3(BJ)": 28.4, "ωB97M-V in C-PCM": 11.6}, {"member": "Si(OSiH₃)F₂–OSiH₃", "ωB97M-V": 34.9, "PBE0-D3(BJ)": 38.6, "r²SCAN-D4": 34.1, "LC-ωPBE-D3(BJ)": 36.7, "ωB97M-V in C-PCM": 31.5}], "agreement": {"margin": 4.0, "all methods": {"on_each_member's_sign": {"agree": 3, "disagree": 0}, "on_each_pair's_order": {"agree": 2, "disagree": 0, "too_close_to_tell": 1}}, "PBE0-D3(BJ) against ωB97M-V": {"on_each_member's_sign": {"agree": 3, "disagree": 0}, "on_each_pair's_order": {"agree": 2, "disagree": 0, "too_close_to_tell": 1}, "mean_difference": 4.33, "mean_absolute_difference_as_percent_of_the_mean_size": 14.8, "mean_absolute_difference_in_changes_between_members_as_percent_of_their_mean_size": 12.9}, "r²SCAN-D4 against ωB97M-V": {"on_each_member's_sign": {"agree": 3, "disagree": 0}, "on_each_pair's_order": {"agree": 3, "disagree": 0}, "mean_difference": -2.13, "mean_absolute_difference_as_percent_of_the_mean_size": 7.3, "mean_absolute_difference_in_changes_between_members_as_percent_of_their_mean_size": 20.2}, "LC-ωPBE-D3(BJ) against ωB97M-V": {"on_each_member's_sign": {"agree": 3, "disagree": 0}, "on_each_pair's_order": {"agree": 2, "disagree": 0, "too_close_to_tell": 1}, "mean_difference": 4.97, "mean_absolute_difference_as_percent_of_the_mean_size": 17.0, "mean_absolute_difference_in_changes_between_members_as_percent_of_their_mean_size": 43.5}, "ωB97M-V in C-PCM against ωB97M-V": {"on_each_member's_sign": {"agree": 3, "disagree": 0}, "on_each_pair's_order": {"agree": 3, "disagree": 0}, "mean_difference": -7.27, "mean_absolute_difference_as_percent_of_the_mean_size": 24.9, "mean_absolute_difference_in_changes_between_members_as_percent_of_their_mean_size": 60.5}}}]}